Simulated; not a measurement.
{"formula": "Gd8Sn3O8", "space_group": "C2/m", "property": "orbital make-up of the electronic states", "method": {"name": "r²SCAN, with Löwdin's projections of the states", "program": "our DFT code", "known_error": "In our tests on 61 crystals, our DFT code and VASP agreed within 0.05 eV on a centre and 1 point on a share nine times in ten, but another choice of orbitals often changes a share by 10 to 60% of itself, and typically moves a centre by 0.1 eV, or by 0.3 for an early metal's d and 0.7 for a metal's p."}, "notes": ["Our DFT code projects the states on free atoms' orbitals, made orthogonal by Löwdin's method, and our own script averages over energy, so counts and shares are approximate.", "A shell's centre is the mean energy of the middle 80% of its filled states, over all its element's atoms, and its marks are the means around their 10% and 90% points. Its count includes its share of the bonds, so a formally empty shell has one too.", "What a shell has below the lowest energy that is counted, as in the 2s bands of N, O and F, is left out, so its count can be short.", "r²SCAN puts Gd's filled 4f states about 3 eV too high, and its empty ones too low.", "Energies are from the Fermi level, and states are counted down to −12 eV, or −17 for Sn 5s. A shell may have gaps between its marks, so its centre is a mean and needn't be a level. Weight in a distant band can pull a mark far out, and the centre too.", "Densities of states are of both spins, and are converged to about 5%, except beside narrow peaks and in dips. Those at the Fermi level are averaged over about 0.1 eV, so beside a steep edge they take in its tail.", "The rest of the states lies in shells that aren't named, such as most elements' outer s, or in no orbital, as between the atoms. Most metals' empty p shells aren't projected on, so their neighbours' counts and shares take in part of that weight.", "The d shell of Gd is wide enough to take in part of the neighbours' states, so its weight in the filled states and at the Fermi level can be too high.", "These states are calculated without spin–orbit coupling, which would split Gd 4f and Sn 5p.", "The remaining notes are on the crystal's structure and ground state.", "Without a U, r²SCAN can turn an insulating oxide or halide with moments into a metal.", "r²SCAN can choose the wrong magnetic order in a metal."], "caution": "The crystal's structure or ground state is in some doubt; see the notes after the results.", "structure": {"cell": {"a": 14.07, "b": 3.809, "c": 15, "beta": 111.19}, "sites": [["Gd", "4i", 0.1214, 0, 0.6476], ["Gd", "4i", 0.2814, 0, 0.9137], ["Gd", "4i", 0.3556, 0, 0.5762], ["Gd", "4i", 0.4484, 0, 0.1781], ["Sn", "2a", 0, 0, 0], ["Sn", "4i", 0.162, 0, 0.2499], ["O", "4i", 0.1212, 0, 0.794], ["O", "4i", 0.1684, 0, 0.5119], ["O", "4i", 0.2946, 0, 0.0676], ["O", "4i", 0.471, 0, 0.3673]], "relaxed_in": "r²SCAN", "starting_structure": "a guess, made by putting other elements into another crystal's structure, and relaxing or resizing it with learned potentials"}, "values": {"filled_shells": {"Gd 5d": {"electrons_per_atom": 1.4, "centre_eV": -4.55, "lower_mark_eV": -6.5, "upper_mark_eV": -1.1}, "Gd 4f": {"electrons_per_atom": 7.1, "centre_eV": -5.41, "lower_mark_eV": -5.9, "upper_mark_eV": -4.7}, "Sn 5s": {"electrons_per_atom": 1.5, "centre_eV": -7.08, "lower_mark_eV": -8.1, "upper_mark_eV": -4.5}, "Sn 5p": {"electrons_per_atom": 3.1, "centre_eV": -1.65, "lower_mark_eV": -3.7, "upper_mark_eV": -0.8}, "O 2p": {"electrons_per_atom": 4.8, "centre_eV": -5.14, "lower_mark_eV": -6.1, "upper_mark_eV": -3.9}}, "states_at_the_fermi_level_per_eV_per_atom": 0.055, "mean_states_per_eV_per_atom_in_ranges_from_the_fermi_level": {"−1.5 to 0 eV": 0.29, "−0.3 to 0 eV": 0.058, "0 to 0.3 eV": 0.08, "0 to 1.5 eV": 0.7}, "shares_at_the_fermi_level_percent": {"Sn 5p": 47, "Gd 5d": 34, "Gd 4f": 6, "O 2p": 4, "Sn 5s": 4, "the rest": 6}, "states_at_the_fermi_level_per_eV_per_atom_of_its_element": {"Gd 5d": 0.044, "Gd 4f": 0.007, "Sn 5s": 0.014, "Sn 5p": 0.17, "O 2p": 0.006}}, "ground_state": {"method": "r²SCAN", "program": "our DFT code", "energy_above_hull_meV_per_atom": 0, "magnetic_order": "antiferromagnetic", "kind_of_order_is_decided_in_this_method": false}, "notes_on_the_results": {"notes": ["Within 1.5 eV of the Fermi level the density of states, per eV and atom and averaged over about 0.1 eV, is highest (3.77) at the upper end of that range. Within 1.5 eV of the Fermi level it is lowest (0.055) at the Fermi level.", "The remaining notes are on the crystal's structure and ground state.", "The magnetic order is undecided, since the lowest states are too close to rank with confidence."]}, "run_times": {"this_property": ["Our DFT code, r²SCAN single point with density of states (19 atoms, 10×10×10 k-mesh, 18×18×18 k-mesh for the density of states, spin-polarised): 54 min on 16 vCPUs (AMD EPYC)."]}}